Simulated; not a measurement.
{"series": "Wet etching by OH⁻, with 3 further water molecules: MF₃–OSi(OH)₃", "what_changes": "the element M", "about": "These values are gathered from the members' own records, and the series may have further members that aren't given here. A pair of members is compared in the methods that have both. The methods disagree on it if two put it in opposite orders, each by more than any stated margin, and it's otherwise too close to tell if one is within that margin. Signs are counted likewise. A percentage is null where the mean size is within the margin. Agreement between methods doesn't show that they're right.", "quantities": [{"quantity": "the free-energy barrier at 25 °C, in kJ/mol, as the largest rise from the separate reactants, their complex or an intermediate", "methods_and_checks": ["Each cluster is a free molecule, whose name gives the bond that breaks after a dash, or as atoms 1 and 2 of its SMILES, and one step's rate isn't a film's etch rate. The functionals' values are def2-TZVPD single points by PySCF 2.15.1, in SMD water unless another continuum is named, on B3LYP-D4's structures, which a learned potential proposed, and with B3LYP-D4's vibrations. Any CCSD(T) is Psi4 1.11's DLPNO, with MP2's correction to the basis limit and ωB97M-V's solvation. The separate reactants are the cluster alone, and the etchant with its waters, each at 1 mol/L but for water, which is pure. Every method's barrier is along the path whose top is the lowest found by ωB97M-V, though it may start from a minimum beside that path, and every method's highest free energy is on that same path, which needn't be the lowest by the other methods. These calculations missed their check against measurements. ωB97M-V's barriers are 13 kJ/mol (17%) off on average for molecules in water, and order 49 of 53 clearly different pairs rightly, but its differences are about as far off as the measured ones are large. Against films' etch rates it's 27 kJ/mol (30%) off for Si, Ge and their compounds, and 44 (54%) too low for metals' oxides. It orders only 24 of 35 clear pairs of films rightly, and wrongly makes nitride faster than silica in dilute HF, and Ge slower than Si in H₂O₂.", "Water's own path also runs in such a bath, so a barrier above water's doesn't mean that this etchant slows the step.", {"for": ["SnF₃–OSi(OH)₃", "TiF₃–OSi(OH)₃", "ZrF₃–OSi(OH)₃", "HfF₃–OSi(OH)₃"], "about": "A metal starts with at most four neighbours here, fewer than it has in many solids, and so may react far more easily than its film. Its levels include its uptake of water, which is taken to be fast, so they aren't like for like with a nonmetal's. It can take up only the case's own few waters, which it shares with any second metal, so it may still have too few."}], "members": [{"member": "SiF₃–OSi(OH)₃", "note": "Associative. Its record lists a doubt.", "ωB97M-V": 69.9, "PBE0-D3(BJ)": 68.9, "r²SCAN-D4": 58.2, "LC-ωPBE-D3(BJ)": 64.9, "CCSD(T)": 84.6, "ωB97M-V in C-PCM": 77.0}, {"member": "GeF₃–OSi(OH)₃", "note": "Associative.", "ωB97M-V": 39.6, "PBE0-D3(BJ)": 40.6, "r²SCAN-D4": 30.7, "LC-ωPBE-D3(BJ)": 39.3, "ωB97M-V in C-PCM": 45.9}, {"member": "SnF₃–OSi(OH)₃", "note": "Hydrolysis.", "ωB97M-V": 53.1, "PBE0-D3(BJ)": 46.8, "r²SCAN-D4": 51.5, "LC-ωPBE-D3(BJ)": 53.5, "ωB97M-V in C-PCM": 51.5}, {"member": "TiF₃–OSi(OH)₃", "note": "Hydrolysis.", "ωB97M-V": 24.7, "PBE0-D3(BJ)": 24.2, "r²SCAN-D4": 30.0, "LC-ωPBE-D3(BJ)": 19.0, "ωB97M-V in C-PCM": 31.5}, {"member": "ZrF₃–OSi(OH)₃", "note": "Hydrolysis.", "ωB97M-V": 46.4, "PBE0-D3(BJ)": 40.0, "r²SCAN-D4": 41.5, "LC-ωPBE-D3(BJ)": 44.5, "ωB97M-V in C-PCM": 63.1}, {"member": "HfF₃–OSi(OH)₃", "note": "Hydrolysis.", "ωB97M-V": 51.5, "PBE0-D3(BJ)": 45.4, "r²SCAN-D4": 47.0, "LC-ωPBE-D3(BJ)": 50.4, "ωB97M-V in C-PCM": 69.5}], "agreement": {"margin": 4.0, "all methods": {"on_each_member's_sign": {"agree": 6, "disagree": 0}, "on_each_pair's_order": {"agree": 11, "disagree": 2, "too_close_to_tell": 2}}, "PBE0-D3(BJ) against ωB97M-V": {"on_each_member's_sign": {"agree": 6, "disagree": 0}, "on_each_pair's_order": {"agree": 13, "disagree": 0, "too_close_to_tell": 2}, "mean_difference": -3.22, "mean_absolute_difference_as_percent_of_the_mean_size": 7.5, "mean_absolute_difference_in_changes_between_members_as_percent_of_their_mean_size": 21.9}, "r²SCAN-D4 against ωB97M-V": {"on_each_member's_sign": {"agree": 6, "disagree": 0}, "on_each_pair's_order": {"agree": 13, "disagree": 0, "too_close_to_tell": 2}, "mean_difference": -4.38, "mean_absolute_difference_as_percent_of_the_mean_size": 12.9, "mean_absolute_difference_in_changes_between_members_as_percent_of_their_mean_size": 39.5}, "LC-ωPBE-D3(BJ) against ωB97M-V": {"on_each_member's_sign": {"agree": 6, "disagree": 0}, "on_each_pair's_order": {"agree": 14, "disagree": 0, "too_close_to_tell": 1}, "mean_difference": -2.27, "mean_absolute_difference_as_percent_of_the_mean_size": 5.0, "mean_absolute_difference_in_changes_between_members_as_percent_of_their_mean_size": 16.7}, "ωB97M-V in C-PCM against ωB97M-V": {"on_each_member's_sign": {"agree": 6, "disagree": 0}, "on_each_pair's_order": {"agree": 13, "disagree": 1, "too_close_to_tell": 1}, "mean_difference": 8.88, "mean_absolute_difference_as_percent_of_the_mean_size": 19.8, "mean_absolute_difference_in_changes_between_members_as_percent_of_their_mean_size": 47.7}}}, {"quantity": "the path's highest free energy above the separate reactants at 25 °C, in kJ/mol", "methods_and_checks": ["Each cluster is a free molecule, whose name gives the bond that breaks after a dash, or as atoms 1 and 2 of its SMILES, and one step's rate isn't a film's etch rate. The functionals' values are def2-TZVPD single points by PySCF 2.15.1, in SMD water unless another continuum is named, on B3LYP-D4's structures, which a learned potential proposed, and with B3LYP-D4's vibrations. Any CCSD(T) is Psi4 1.11's DLPNO, with MP2's correction to the basis limit and ωB97M-V's solvation. The separate reactants are the cluster alone, and the etchant with its waters, each at 1 mol/L but for water, which is pure. Every method's barrier is along the path whose top is the lowest found by ωB97M-V, though it may start from a minimum beside that path, and every method's highest free energy is on that same path, which needn't be the lowest by the other methods. These calculations missed their check against measurements. ωB97M-V's barriers are 13 kJ/mol (17%) off on average for molecules in water, and order 49 of 53 clearly different pairs rightly, but its differences are about as far off as the measured ones are large. Against films' etch rates it's 27 kJ/mol (30%) off for Si, Ge and their compounds, and 44 (54%) too low for metals' oxides. It orders only 24 of 35 clear pairs of films rightly, and wrongly makes nitride faster than silica in dilute HF, and Ge slower than Si in H₂O₂.", "Water's own path also runs in such a bath, so a barrier above water's doesn't mean that this etchant slows the step.", {"for": ["SnF₃–OSi(OH)₃", "TiF₃–OSi(OH)₃", "ZrF₃–OSi(OH)₃", "HfF₃–OSi(OH)₃"], "about": "A metal starts with at most four neighbours here, fewer than it has in many solids, and so may react far more easily than its film. Its levels include its uptake of water, which is taken to be fast, so they aren't like for like with a nonmetal's. It can take up only the case's own few waters, which it shares with any second metal, so it may still have too few."}], "members": [{"member": "SiF₃–OSi(OH)₃", "ωB97M-V": -19.4, "PBE0-D3(BJ)": -14.4, "r²SCAN-D4": -21.7, "LC-ωPBE-D3(BJ)": -13.8, "CCSD(T)": 1.2, "ωB97M-V in C-PCM": -17.0}, {"member": "GeF₃–OSi(OH)₃", "ωB97M-V": -20.4, "PBE0-D3(BJ)": -19.6, "r²SCAN-D4": -25.8, "LC-ωPBE-D3(BJ)": -13.0, "ωB97M-V in C-PCM": -27.7}, {"member": "SnF₃–OSi(OH)₃", "ωB97M-V": -152.9, "PBE0-D3(BJ)": -146.0, "r²SCAN-D4": -159.0, "LC-ωPBE-D3(BJ)": -143.3, "ωB97M-V in C-PCM": -174.0}, {"member": "TiF₃–OSi(OH)₃", "ωB97M-V": -83.9, "PBE0-D3(BJ)": -68.1, "r²SCAN-D4": -78.1, "LC-ωPBE-D3(BJ)": -71.4, "ωB97M-V in C-PCM": -93.9}, {"member": "ZrF₃–OSi(OH)₃", "ωB97M-V": -83.5, "PBE0-D3(BJ)": -73.0, "r²SCAN-D4": -84.7, "LC-ωPBE-D3(BJ)": -73.0, "ωB97M-V in C-PCM": -118.6}, {"member": "HfF₃–OSi(OH)₃", "ωB97M-V": -90.8, "PBE0-D3(BJ)": -79.7, "r²SCAN-D4": -91.6, "LC-ωPBE-D3(BJ)": -80.7, "ωB97M-V in C-PCM": -128.6}], "agreement": {"margin": 4.0, "all methods": {"on_each_member's_sign": {"agree": 5, "disagree": 0, "too_close_to_tell": 1}, "on_each_pair's_order": {"agree": 13, "disagree": 0, "too_close_to_tell": 2}}, "PBE0-D3(BJ) against ωB97M-V": {"on_each_member's_sign": {"agree": 6, "disagree": 0}, "on_each_pair's_order": {"agree": 13, "disagree": 0, "too_close_to_tell": 2}, "mean_difference": 8.35, "mean_absolute_difference_as_percent_of_the_mean_size": 11.1, "mean_absolute_difference_in_changes_between_members_as_percent_of_their_mean_size": 11.0}, "r²SCAN-D4 against ωB97M-V": {"on_each_member's_sign": {"agree": 6, "disagree": 0}, "on_each_pair's_order": {"agree": 13, "disagree": 0, "too_close_to_tell": 2}, "mean_difference": -1.67, "mean_absolute_difference_as_percent_of_the_mean_size": 4.8, "mean_absolute_difference_in_changes_between_members_as_percent_of_their_mean_size": 8.5}, "LC-ωPBE-D3(BJ) against ωB97M-V": {"on_each_member's_sign": {"agree": 6, "disagree": 0}, "on_each_pair's_order": {"agree": 13, "disagree": 0, "too_close_to_tell": 2}, "mean_difference": 9.28, "mean_absolute_difference_as_percent_of_the_mean_size": 12.4, "mean_absolute_difference_in_changes_between_members_as_percent_of_their_mean_size": 5.0}, "ωB97M-V in C-PCM against ωB97M-V": {"on_each_member's_sign": {"agree": 6, "disagree": 0}, "on_each_pair's_order": {"agree": 13, "disagree": 0, "too_close_to_tell": 2}, "mean_difference": -18.1, "mean_absolute_difference_as_percent_of_the_mean_size": 25.2, "mean_absolute_difference_in_changes_between_members_as_percent_of_their_mean_size": 33.6}}}]}